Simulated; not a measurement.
{"formula": "Sc4GeBr6", "space_group": "Pbam", "property": "orbital make-up of the electronic states", "method": {"name": "r²SCAN+rVV10, with Löwdin's projections of the states", "program": "our DFT code", "known_error": "In our tests on 61 crystals, our DFT code and VASP agreed within 0.05 eV on a centre and 1 point on a share nine times in ten, but another choice of orbitals often changes a share by 10 to 60% of itself, and typically moves a centre by 0.1 eV, or by 0.3 for an early metal's d and 0.7 for a metal's p."}, "notes": ["Our DFT code projects the states on free atoms' orbitals, made orthogonal by Löwdin's method, and our own script averages over energy, so counts and shares are approximate.", "A shell's centre is the mean energy of the middle 80% of its filled states, over all its element's atoms, and its marks are the means around their 10% and 90% points. Its count includes its share of the bonds, so a formally empty shell has one too.", "Energies are from the Fermi level, and states are counted down to −17 eV. A shell may have gaps between its marks, so its centre is a mean and needn't be a level. Weight in a distant band can pull a mark far out, and the centre too.", "Densities of states are of both spins, and are converged to about 5%, except beside narrow peaks and in dips. Those at the Fermi level are averaged over about 0.1 eV, so beside a steep edge they take in its tail.", "The rest of the states lies in shells that aren't named, such as most elements' outer s, or in no orbital, as between the atoms. Most metals' empty p shells aren't projected on, so their neighbours' counts and shares take in part of that weight.", "The d shell of Sc is wide enough to take in part of the neighbours' states, so its weight in the filled states and at the Fermi level can be too high.", "These states are calculated without spin–orbit coupling, which would split Br 4p."], "values": {"filled_shells": {"Sc 3d": {"electrons_per_atom": 1.7, "centre_eV": -3.01, "lower_mark_eV": -6.3, "upper_mark_eV": -0.2}, "Ge 4s": {"electrons_per_atom": 1.4, "centre_eV": -9.1, "lower_mark_eV": -9.5, "upper_mark_eV": -7.4}, "Ge 4p": {"electrons_per_atom": 3.4, "centre_eV": -2.45, "lower_mark_eV": -4.7, "upper_mark_eV": -1.9}, "Br 4p": {"electrons_per_atom": 5.4, "centre_eV": -5.17, "lower_mark_eV": -6.3, "upper_mark_eV": -4.1}}, "states_at_the_fermi_level_per_eV_per_atom": 0.4, "mean_states_per_eV_per_atom_in_ranges_from_the_fermi_level": {"−1.5 to 0 eV": 0.14, "−0.3 to 0 eV": 0.48, "0 to 0.3 eV": 0.4, "0 to 1.5 eV": 0.65}, "shares_at_the_fermi_level_percent": {"Sc 3d": 90, "Br 4p": 5, "Ge 4p": 1, "the rest": 4}, "states_at_the_fermi_level_per_eV_per_atom_of_its_element": {"Sc 3d": 0.99, "Ge 4s": 0.001, "Ge 4p": 0.035, "Br 4p": 0.04}}, "structure": {"cell": {"a": 12.507, "b": 13.184, "c": 3.82}, "sites": [["Sc", "4g", 0.1239, 0.1558, 0], ["Sc", "4h", 0.1151, 0.9174, 0.5], ["Ge", "2a", 0, 0, 0], ["Br", "4g", 0.2465, 0.8292, 0], ["Br", "4h", 0.0093, 0.2575, 0.5], ["Br", "4h", 0.2416, 0.5798, 0.5]], "relaxed_in": "r²SCAN+rVV10", "starting_structure": "a guess, made by putting other elements into another crystal's structure, and relaxing or resizing it with learned potentials"}, "ground_state": {"method": "r²SCAN+rVV10", "program": "our DFT code", "energy_above_hull_meV_per_atom": 0, "magnetic_order": "none"}, "notes_on_the_results": {"notes": ["Within 1.5 eV of the Fermi level the density of states, per eV and atom and averaged over about 0.1 eV, is highest (1.90) at +1.45 eV. Unaveraged, it is under 0.002, as in a gap or a very light band, from about −1.12 to −0.47 eV."]}, "run_times": {"this_property": ["Our DFT code, r²SCAN+rVV10 single point with density of states (22 atoms, 81 k-points, 510-point k-mesh for the density of states): 2.1 min on 16 vCPUs (Intel Xeon)."]}}